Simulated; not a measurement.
{"formula": "Ta3AsS3", "space_group": "P6_3/m", "property": "plasma frequency and Fermi velocity", "method": {"name": "r²SCAN", "program": "The DFT code and BoltzTraP2 26.3.1", "known_error": "In our tests on 28 metals, its plasma frequencies missed the measured ones by 13% in the median and were mostly too high, most of all in the magnets Fe and FeSn, at 1.7 and 2.6 times the measured."}, "notes": ["BoltzTraP2 interpolated the bands from 252 irreducible k-points. The sums over the Fermi surface are at 300 K, without spin–orbit coupling. The plasma frequency is Drude's, unscreened. All electrons are taken to have one mean free path λ, which isn't calculated. Correlations that make electrons heavier are left out."], "structure": {"cell": {"a": 9.602, "c": 3.494}, "sites": [["Ta", "6h", 0.4837, 0.1128, 0.25], ["As", "2c", "1/3", "2/3", 0.25], ["S", "6h", 0.3463, 0.2903, 0.25]], "relaxed_in": "r²SCAN", "starting_structure": "a guess, made by putting other elements into a structure that a learned potential had relaxed, and scaling its cell"}, "values": {"plasma_frequency_eV": 2.23, "rms_fermi_velocity_1e5_m_per_s": 3.27, "resistivity_times_mean_free_path_1e-16_ohm_m2": 35.9, "lowest_plasma_frequency_eV": 1.33, "highest_plasma_frequency_eV": 3.37, "resistivity_times_mean_free_path_along_best_axis_1e-16_ohm_m2": 15.9, "resistivity_times_mean_free_path_along_worst_axis_1e-16_ohm_m2": 97.4}, "ground_state": {"method": "r²SCAN", "program": "dft", "energy_above_hull_meV_per_atom": 58, "magnetic_order": "none"}, "notes_on_the_results": {"notes": ["The plasma frequency is 1.33 eV in the ab plane and 3.37 along c, with a root mean square of 2.23. On their own k-mesh, these sums have 0.35 states per eV and atom at the Fermi level.", "The resistivity times λ is 97.4 × 10⁻¹⁶ Ω m² in the ab plane and 15.9 along c, with a harmonic mean of 35.9."]}, "run_times": {"this_property": ["r²SCAN single point with band energies, 5 runs (14 atoms, 176 k-points): from 8 s (bands at 35 k-points) to 23 s (bands at 320 k-points) on 16 vCPUs (AMD EPYC), summing to 79 s.", "BoltzTraP2, band interpolation and Boltzmann transport, 3 runs (14 atoms, 6 bands): from 2 s (35 irreducible k-points) to 3 s (252 irreducible k-points) on 4 vCPUs (Intel Xeon), summing to 7 s.", "Together these used 22 vCPU-minutes."]}}